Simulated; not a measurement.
{"series": "Ordered monolayers: R = butyl; bare ZrN(100); 3.18 molecules per nm²", "what_changes": "the head", "about": "These values are gathered from the members' own records, and the series may have further members that aren't given here. A pair of members is compared in the methods that have both. The methods disagree on it if two put it in opposite orders, each by more than any stated margin, and it's otherwise too close to tell if one is within that margin. Signs are counted likewise. A percentage is null where the mean size is within the margin. Agreement between methods doesn't show that they're right.", "quantities": [{"quantity": "the energy of the equation, per molecule, in eV", "methods_and_checks": ["Plane-wave PAW DFT in VASP 6.6.1, at 0 K with no vibrations. rev-vdW-DF2 relaxed the structures, and r²SCAN+rVV10, optB88-vdW and BEEF-vdW are single points on those. This slab is thin: with four more planes, one layer's change of work function went from 0.13 to 0.28 eV, and the energy moved by at most 0.05 eV (4%). These calculations missed our marks against measured monolayers, as their changes of work function are off by 69 to 87%, mostly too negative, and their energies are unchecked. A second, harder search of 55 random layers found a packing over 0.1 eV lower for 3 of them, by up to 0.3 eV (16%). It moved their changes of work function, which depend strongly on the packing, by about 0.14 eV (12%) on average, and by up to 1.6 eV."], "members": [{"member": "R–COOH → RCOO* + ½ H₂", "rev-vdW-DF2": -3.28, "r²SCAN+rVV10": -3.58, "optB88-vdW": -3.62, "BEEF-vdW": -2.97}, {"member": "R–NH₂ → RNH₂*", "rev-vdW-DF2": -1.31, "r²SCAN+rVV10": -1.41, "optB88-vdW": -1.48, "BEEF-vdW": -0.96}, {"member": "R–PO(OH)₂ → RPO₃H* + ½ H₂", "rev-vdW-DF2": -4.15, "r²SCAN+rVV10": -4.48, "optB88-vdW": -4.5, "BEEF-vdW": -3.79}, {"member": "R–SH → RS* + ½ H₂", "rev-vdW-DF2": -2.15, "r²SCAN+rVV10": -2.37, "optB88-vdW": -2.37, "BEEF-vdW": -1.82}], "agreement": {"margin": 0.1, "all methods": {"on_each_member's_sign": {"agree": 4, "disagree": 0}, "on_each_pair's_order": {"agree": 6, "disagree": 0}}, "r²SCAN+rVV10 against rev-vdW-DF2": {"on_each_member's_sign": {"agree": 4, "disagree": 0}, "on_each_pair's_order": {"agree": 6, "disagree": 0}, "mean_difference": -0.238, "mean_absolute_difference_as_percent_of_the_mean_size": 8.7, "mean_absolute_difference_in_changes_between_members_as_percent_of_their_mean_size": 8.0}, "optB88-vdW against rev-vdW-DF2": {"on_each_member's_sign": {"agree": 4, "disagree": 0}, "on_each_pair's_order": {"agree": 6, "disagree": 0}, "mean_difference": -0.27, "mean_absolute_difference_as_percent_of_the_mean_size": 9.9, "mean_absolute_difference_in_changes_between_members_as_percent_of_their_mean_size": 6.8}, "BEEF-vdW against rev-vdW-DF2": {"on_each_member's_sign": {"agree": 4, "disagree": 0}, "on_each_pair's_order": {"agree": 6, "disagree": 0}, "mean_difference": 0.337, "mean_absolute_difference_as_percent_of_the_mean_size": 12.4, "mean_absolute_difference_in_changes_between_members_as_percent_of_their_mean_size": 1.8}}}, {"quantity": "the change of work function, in eV"}]}